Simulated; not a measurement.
{"material": "F-43m VFeSb(110) on F-43m InP(110)", "family": "junctions of semiconductors and insulators", "design": {"substrate": "InP", "film": "VFeSb", "fit": 1}, "method": "One abrupt interface between two stoichiometric slabs in vacuum, at 0 K, with the film strained to the substrate. Indices are on the axes of each space group's standard setting. Each crystal was relaxed beforehand in r²SCAN+rVV10 in VASP. The learned potential PET-MAD ranked its faces and endings, and with D3 chose the arrangement, and but for magnetic metals and some other magnets set the film's thinning and inner displacements and each slab's far face, which DFT holds as they are. r²SCAN+rVV10 in our DFT code (PAW, 480 eV, dipole correction) relaxed up to 6 Å on each side of the interface, and the same atoms of each slab alone, for up to three pairs of endings. The values are those of the pair with the highest work of separation less the cost of its two cuts, which is the potential's less what the bare slabs gain in DFT. Band edges are those of the unstrained bulk crystals in HSE06, plus any spin–orbit shift from r²SCAN in VASP, lined up by the atoms' potentials in each slab's middle, and followed to the interface along any field there.", "check_against_measurements": {"summary": "The valence offsets were compared with published measurements on 103 pairs, whatever face was measured, and the conduction offsets on 40, many of them derived from measured gaps. They were 0.91 and 0.93 eV off (root mean square). Half of the valence offsets were within 0.38 eV, but 19 missed by over 1 eV, and the worst by 3.9 eV. Sorted afterwards, those with a face that is said to be made neutral by a partly filled plane, or with a warning of a field, did no better than predicting no change, and those with a gap of over 6 eV were about 1.2 eV off. The work and the dipole are unchecked. About a fifth of the library was added after this comparison: most of its magnets, ordered alloys and semimetals, every crystal of over 24 atoms, and those with Pr, Nd or a noble gas.", "properties": {"valence offset": {"bar": "missed, with a mean error in a change of 0.92 eV, against a bar of 0.35 and 1.76 for predicting no change", "least_change_taken_as_resolved": "0.95 eV"}, "conduction offset": {"bar": "missed, with a mean error in a change of 0.70 eV, against a bar of 0.35 and 1.42 for predicting no change", "least_change_taken_as_resolved": "0.95 eV"}}}, "known_limit": "Our DFT code often warns that a k-mesh, which is shifted off Γ, lacks the crystal's symmetry. For 107 bulk crystals with that warning, the HSE06 gaps were within 0.1 eV of VASP's. Its effect on the slabs is untested.", "warnings": ["Nothing tests how far the two crystals would react in time, or whether this interface could be grown. Other faces, endings or oxygen contents can give very different values."], "caution": "Some of these results are doubtful; see the notes after them.", "substrate": {"formula": "InP", "space_group": "F-43m", "lattice_lengths_A": [5.886, 5.886, 5.886], "face": "(110)", "cells_in_the_ending": 1, "outer_planes_before_relaxing": "InP, InP at 2.1 Å", "on_the_relaxed_bare_face": "each element's outermost atom lies at a depth of 0.0 Å for P and 0.7 Å for In", "hse06_gap_eV": 1.38, "r2scan_rvv10_gap_without_spin_orbit_coupling_eV": 1.06, "spin_orbit_coupling_included": true, "bare_ionisation_energy_eV": 5.62, "bare_electron_affinity_eV": 4.24}, "film": {"formula": "VFeSb", "space_group": "F-43m", "lattice_lengths_A": [5.738, 5.738, 5.738], "face": "(110)", "cells_in_the_ending": 1, "outer_planes_before_relaxing": "VFeSb, VFeSb at 2.0 Å", "on_the_relaxed_bare_face": "each element's outermost atom lies at a depth of 0.0 Å for Sb, 0.4 Å for V and 0.4 Å for Fe", "note": "The lattice lengths are the unstrained crystal's, and the bare levels the strained film's.", "hse06_gap_eV": 1.44, "r2scan_rvv10_gap_without_spin_orbit_coupling_eV": 0.6, "spin_orbit_coupling_included": true, "bare_ionisation_energy_eV": 4.91, "bare_electron_affinity_eV": 3.46}, "fit": "1 cell of VFeSb(110) on 1 of InP(110), with [1-10] along [1-10], in 24.5 Å² and 55 atoms; the film is strained by +2.6% and +2.6% in the plane and −2.6% along its normal", "values": {"valence_offset_eV": 0.63, "conduction_offset_eV": 0.69, "work_of_separation_J_per_m2": 2.39, "shortest_distance_across_A": 2.19, "interface_dipole_eV": -0.08, "alignment": "staggered (type II), with the lower conduction edge in InP and the higher valence edge in VFeSb"}, "standard_errors": {}, "definitions": {"valence_offset_eV": "The film's valence edge less the substrate's.", "conduction_offset_eV": "The film's conduction edge less the substrate's.", "work_of_separation_J_per_m2": "The energy to part the interface into two relaxed slabs, with the film still strained.", "shortest_distance_across_A": "The shortest distance between an atom of the substrate and one of the film.", "interface_dipole_eV": "How far joining raises the film's levels against the substrate's, from where a common vacuum level puts them."}, "search": ["the learned potential PET-MAD, with D3's dispersion, relaxed 32 placings, and has a work of separation of 2.39 J/m² for this one", "InP ends, before relaxing and in one cell of its face, in InP, InP at 2.1 Å", "VFeSb ends, before relaxing and in one cell of its face, in VFeSb, VFeSb at 2.0 Å"], "other_endings": [], "bonding": "shortest distance across 2.19 Å (Fe–P, the film's atom first); contacts within 1.17 times their covalent radii and 0.7 Å of both atoms' shortest: Fe–P 4.1 per nm² at 2.19 Å, V–In 4.1 per nm² at 2.69 Å, V–P 8.2 per nm² at 2.73–2.74 Å, Sb–In 4.1 per nm² at 2.84 Å", "structure": {"cell_A": [[4.162, 0.0, 0.0], [0.0, 5.886, 0.0], [0.0, 0.0, 57.6]], "symbols": "In P In P In P In P In P In P In P In P In P In P In P V Fe Sb V Fe Sb V Fe Sb V Fe Sb V Fe Sb V Fe Sb V Fe Sb V Fe Sb V Fe Sb V Fe Sb V Fe Sb", "substrate_atoms": 22, "positions_from_the_learned_potential_A": [[4.16, 5.47, 7.95], [2.08, 4.23, 7.29], [2.08, 2.93, 9.51], [0.0, 1.47, 9.61], [0.0, 5.87, 11.7], [2.08, 4.38, 11.64], [2.08, 2.94, 13.75], [0.0, 1.47, 13.75], [0.0, 0.0, 15.83], [2.08, 4.41, 15.83], [2.08, 2.94, 17.91], [0.0, 1.47, 17.91], [0.0, 0.0, 19.99], [2.08, 4.41, 19.99], [2.08, 2.94, 22.07], [0.0, 1.47, 22.07], [4.16, 5.85, 24.09], [2.08, 4.38, 24.2], [2.07, 2.97, 26.34], [4.16, 1.49, 26.13], [4.16, 5.85, 28.06], [2.08, 4.23, 28.59], [4.15, 4.39, 49.9], [2.07, 2.93, 49.89], [4.15, 1.42, 50.31], [2.07, 1.58, 48.25], [4.15, 5.87, 48.17], [2.07, 4.52, 48.04], [4.15, 4.49, 46.11], [2.07, 2.98, 46.09], [4.15, 1.56, 46.2], [2.07, 1.59, 44.18], [4.15, 0.07, 44.18], [2.07, 4.55, 44.18], [4.15, 4.54, 42.2], [2.07, 3.01, 42.2], [4.15, 1.6, 42.2], [2.07, 1.59, 40.23], [4.15, 0.07, 40.23], [2.07, 4.55, 40.23], [4.15, 4.54, 38.25], [2.07, 3.01, 38.25], [4.15, 1.6, 38.25], [2.07, 1.59, 36.28], [4.15, 0.07, 36.27], [2.07, 4.55, 36.27], [4.16, 4.53, 34.32], [2.06, 3.0, 34.33], [4.15, 1.6, 34.29], [2.07, 1.58, 32.32], [4.15, 0.04, 32.32], [2.07, 4.56, 32.38], [4.16, 4.43, 30.38], [2.06, 3.07, 30.46], [4.14, 1.6, 30.36]], "relaxed_positions_A": [[4.16, 5.47, 7.95], [2.08, 4.23, 7.29], [2.08, 2.93, 9.51], [0.0, 1.47, 9.61], [0.0, 5.87, 11.7], [2.08, 4.38, 11.64], [2.08, 2.94, 13.75], [0.0, 1.47, 13.75], [0.0, 0.0, 15.83], [2.08, 4.41, 15.83], [2.08, 2.94, 17.91], [0.0, 1.47, 17.91], [0.0, 0.0, 19.99], [2.08, 4.41, 19.99], [2.08, 2.94, 22.07], [0.0, 1.47, 22.07], [4.16, 5.84, 24.1], [2.08, 4.38, 24.2], [2.08, 2.97, 26.37], [4.16, 1.5, 26.13], [4.16, 5.87, 28.07], [2.07, 4.23, 28.61], [4.15, 4.37, 49.95], [2.08, 2.91, 49.94], [4.15, 1.41, 50.36], [2.07, 1.56, 48.29], [4.15, 5.85, 48.22], [2.07, 4.51, 48.09], [4.15, 4.48, 46.15], [2.07, 2.97, 46.13], [4.15, 1.55, 46.25], [2.07, 1.58, 44.23], [4.15, 0.05, 44.23], [2.07, 4.53, 44.23], [4.15, 4.52, 42.25], [2.07, 3.0, 42.25], [4.15, 1.59, 42.25], [2.07, 1.58, 40.28], [4.15, 0.05, 40.27], [2.07, 4.53, 40.27], [4.15, 4.52, 38.3], [2.07, 3.0, 38.3], [4.15, 1.59, 38.3], [2.07, 1.58, 36.32], [4.15, 0.05, 36.32], [2.07, 4.53, 36.32], [4.15, 4.51, 34.36], [2.07, 3.0, 34.36], [4.15, 1.58, 34.34], [2.07, 1.59, 32.35], [4.15, 0.05, 32.35], [2.07, 4.57, 32.41], [4.15, 4.47, 30.37], [2.07, 3.09, 30.47], [4.15, 1.61, 30.39]], "largest_force_eV_per_A": 0.031}, "notes_on_the_results": {"warnings": ["Alone, the slab of VFeSb has states deep in its gap, as a face that isn't fully reconstructed does. Its bare levels, the dipole and the work may therefore be far from a real surface's, and so may the line-up where the crystals hardly bond."]}, "run_times": ["structure search with the learned potential PET-MAD and D3 (55 atoms): 167 s on 16 vCPUs (AMD EPYC).", "r²SCAN+rVV10 potentials and edges of a bulk crystal in our DFT code, 2 runs (2 to 3 atoms): 7 to 13 s each on 16 vCPUs (Intel Xeon).", "HSE06 band edges of a bulk crystal in our DFT code, 2 runs (2 to 3 atoms): 13 to 19 s each on 16 vCPUs (AMD EPYC, Intel Xeon).", "r²SCAN+rVV10 relaxation of a slab in our DFT code, 3 runs (22 to 55 atoms): 25 to 297 s each on 16 vCPUs (AMD EPYC, Intel Xeon).", "r²SCAN+rVV10 single point of a slab in our DFT code, 3 runs (22 to 55 atoms): 10 to 166 s each on 16 vCPUs (AMD EPYC, Intel Xeon)."]}